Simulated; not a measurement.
{"formula": "GdBi2O4At", "space_group": "P4/mmm", "property": "effective masses", "method": {"name": "r²SCAN without spin–orbit coupling or phonons, as the bare bands' conductivity masses, averaged over each edge's carriers at 300 K", "program": "The DFT code and BoltzTraP2 26.3.1", "known_error": "We have no test on magnets, whose masses depend strongly on the functional."}, "notes": ["A carrier's mass is the harmonic mean over directions.", "The distance to the next band is the least at one k-point, among the states within 0.1 eV of the edge.", "The moments are held in their order, which a real crystal may have lost at 300 K. Another order, even of nearly the same energy, can halve or double a heavy mass.", "Values are capped at 50 mₑ. A heavier mass is only rough, and the interpolation's noise can make it far too light.", "The remaining notes are on the crystal's structure and ground state.", "Nearly all the compounds of At from which the hull is built are copies of like elements' compounds, so a missing competing phase is likelier than usual.", "Spin–orbit coupling, left out unless a result names it, is strong in At. In our r²SCAN tests it raised four astatides' formation energies by 0.2 eV per At atom, lowered KAtF₄'s by as much, and narrowed the astatides' gaps by up to 0.9 eV.", "The ground state's two gaps alone don't show whether spin–orbit coupling has inverted the bands.", "With spin–orbit coupling a gap in r²SCAN is usually too narrow, unless the bands are inverted, so it needn't be nearer the real one than the gap without.", "r²SCAN can choose the wrong magnetic order, or give one to a crystal that really has none."], "caution": "Some of these results are doubtful; see the notes after them.", "structure": {"cell": {"a": 3.95, "c": 9.862}, "sites": [["Gd", "1a", 0, 0, 0], ["Bi", "2h", 0.5, 0.5, 0.2512], ["O", "4i", 0, 0.5, 0.1423], ["At", "1b", 0, 0, 0.5]], "relaxed_in": "r²SCAN", "starting_structure": "a guess, made by putting other elements into another crystal's structure, with its cell estimated from like compounds, by learned potentials and a fit to DFT's volumes"}, "values": {"electron_mass_mₑ": 0.18, "electron_masses_by_direction_mₑ": {"in the ab plane": 0.14, "along c": 0.5}, "electron_density_of_states_mass_mₑ": 0.21, "effective_density_of_conduction_states_at_300_K_per_cm3": 2.3e+18, "distance_to_the_next_conduction_band_of_its_spin_eV": 1.66, "hole_mass_mₑ": 0.52, "hole_masses_by_direction_mₑ": {"in the ab plane": 0.35, "along c": "over 50"}, "hole_density_of_states_mass_mₑ": 2.7, "effective_density_of_valence_states_at_300_K_per_cm3": 1.1e+20, "distance_to_the_next_valence_band_of_its_spin_eV": 0.0}, "ground_state": {"method": "r²SCAN", "program": "dft", "energy_above_hull_meV_per_atom": 0, "magnetic_order": "antiferromagnetic", "kind_of_order_is_decided_in_this_method": false}, "notes_on_the_results": {"notes": ["Spin–orbit coupling, which is left out, takes much of r²SCAN's gap, so the real masses may be far from these, and even several times lighter.", "Holes: 0.35 mₑ in the ab plane and over 270 along c, with a harmonic mean of 0.52. Their density-of-states mass, with all bands and valleys, is 2.66 mₑ. Two bands of one spin meet at the edge, to within 5 meV.", "The magnetic cell is twice as large as the crystal's primitive cell. That folds the bands, so the next band can be the same one, brought from another wavevector.", "A check of the slopes at some points suggests that the interpolation makes the holes about 7% too light.", "The remaining notes are on the crystal's structure and ground state.", "The magnetic order is undecided, since the lowest states are too close to rank with confidence.", "At its size, the gap in r²SCAN is typically 20 to 40% too narrow, by our tests, and can be under half the real one."]}, "run_times": {"this_property": ["r²SCAN single point with band energies, 6 runs (16 atoms, 128 k-points, spin-polarised): from 33 s (bands at 30 k-points) to 2.2 min (bands at 252 k-points) on 16 vCPUs, summing to 7.9 min.", "BoltzTraP2, band interpolation and Boltzmann transport (16 atoms, 6 bands, 620 irreducible k-points): 14 s on 4 vCPUs (AMD EPYC).", "Together these used 2.1 vCPU-hours."]}}